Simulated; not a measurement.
{"material": "amorphous Si₉₁Ta₉ oxide", "family": "silicate, aluminate and oxynitride glasses", "design": {"Al": 0, "Mg": 0, "Sr": 0, "La": 0, "Y": 0, "Sc": 0, "Ta": 9, "Ti": 0, "nitrogen": 0}, "nominal_atomic_percent": {"Si": 29.89, "Ta": 2.96, "O": 67.16}, "method": "One small cell of this glass, which a learned potential quenched from the melt. r²SCAN in the DFT code relaxed the atoms without spin, in a cell whose volume the potential had set, and HSE06 was run on the result. A gap lies between a cell's highest filled and lowest empty levels at Γ, so tail and defect states count. The formation energy is from the elements' crystals and O₂ and N₂ molecules, with no correction. The quench is many orders of magnitude faster than any real melt's, and the glass has no hydrogen or pores, so a deposited film may be denser or lighter. This composition may crystallise or unmix when it is really melted.", "check_against_measurements": "None of these values has been checked against measurements.", "atoms_in_the_cell": {"O": 53, "Si": 24, "Ta": 2}, "shows_crystalline_order": false, "formation_energy_ev_per_atom": -2.905, "r2scan_gap_ev": 5.228, "hse06_gap_ev": 6.431, "relaxation": {"converged": true, "steps": 6, "energy_change_ev": -0.121, "largest_force_left_ev_per_angstrom": 0.027}, "structure_from_the_learned_potential": {"cubic_cell_side_angstrom": 10.694, "positions_angstrom": {"O": [[6.743, 0.778, 2.016], [2.457, 8.333, 1.94], [9.457, 8.689, 5.459], [2.201, 2.6, 7.968], [6.305, 9.17, 6.012], [1.66, 10.502, 3.373], [10.004, 6.295, 6.473], [9.745, 4.028, 7.777], [7.998, 5.699, 1.586], [7.411, 2.99, 4.594], [0.859, 10.617, 6.273], [9.8, 3.994, 5.153], [8.481, 9.606, 3.186], [3.705, 4.769, 7.66], [10.586, 2.726, 9.96], [3.026, 1.581, 4.758], [1.806, 4.039, 0.69], [4.936, 6.888, 6.387], [8.498, 4.323, 10.072], [5.974, 4.408, 6.352], [2.389, 8.601, 4.654], [6.337, 7.429, 2.726], [8.237, 2.115, 8.702], [4.87, 3.393, 4.199], [4.302, 1.525, 2.425], [7.179, 9.162, 0.967], [8.072, 7.749, 7.531], [3.597, 0.427, 8.571], [6.601, 0.741, 7.109], [4.757, 7.606, 0.702], [4.027, 10.31, 6.208], [6.667, 5.306, 3.936], [9.122, 0.627, 1.311], [1.296, 4.568, 6.5], [9.203, 3.416, 1.704], [3.122, 9.091, 10.149], [1.432, 4.998, 9.02], [2.284, 1.676, 10.415], [10.665, 8.557, 7.733], [4.963, 0.268, 0.059], [5.388, 9.144, 8.73], [0.624, 1.932, 1.709], [8.701, 6.974, 3.721], [8.934, 1.721, 6.181], [5.586, 0.877, 4.675], [5.951, 6.164, 8.426], [2.301, 6.615, 0.106], [4.948, 9.638, 2.292], [0.129, 8.327, 3.163], [9.553, 1.783, 3.676], [10.476, 5.593, 0.481], [9.161, 10.56, 7.798], [0.946, 0.261, 8.736]], "Si": [[9.76, 1.928, 2.094], [9.368, 8.433, 3.873], [7.925, 10.362, 1.859], [5.195, 0.433, 1.659], [1.65, 8.874, 3.204], [2.193, 4.225, 7.801], [8.941, 2.64, 4.881], [4.302, 10.06, 9.566], [7.447, 6.314, 2.982], [1.312, 5.372, 10.601], [2.241, 1.242, 8.863], [8.162, 1.095, 7.438], [0.043, 10.188, 7.646], [5.822, 8.438, 1.619], [5.087, 5.472, 7.218], [5.631, 10.649, 6.015], [3.147, 7.901, 0.557], [6.225, 4.038, 4.789], [9.28, 3.279, 9.118], [9.543, 7.79, 6.818], [9.073, 4.781, 0.82], [4.44, 1.855, 4.021], [10.373, 4.736, 6.474], [1.14, 2.595, 0.352]], "Ta": [[6.175, 7.928, 7.494], [2.385, 10.502, 5.201]]}}, "structure_relaxed_by_dft": {"cubic_cell_side_angstrom": 10.694, "positions_angstrom": {"O": [[6.707, 0.791, 2.006], [2.456, 8.349, 1.959], [9.468, 8.684, 5.458], [2.211, 2.602, 7.997], [6.329, 9.16, 5.99], [1.774, 10.549, 3.377], [10.015, 6.294, 6.484], [9.77, 4.014, 7.786], [8.019, 5.733, 1.527], [7.39, 2.914, 4.707], [0.852, 10.632, 6.274], [9.769, 4.019, 5.159], [8.429, 9.654, 3.23], [3.69, 4.797, 7.596], [10.585, 2.747, 9.991], [3.047, 1.591, 4.789], [1.808, 4.028, 0.712], [4.967, 6.939, 6.34], [8.474, 4.306, 10.049], [5.951, 4.466, 6.301], [2.348, 8.631, 4.681], [6.312, 7.37, 2.742], [8.266, 2.082, 8.698], [4.898, 3.393, 4.146], [4.253, 1.496, 2.418], [7.165, 9.154, 1.016], [8.074, 7.737, 7.521], [3.553, 0.405, 8.603], [6.633, 0.758, 7.041], [4.754, 7.639, 0.711], [4.057, 10.297, 6.207], [6.808, 5.231, 3.9], [9.096, 0.636, 1.331], [1.296, 4.543, 6.489], [9.207, 3.435, 1.691], [3.074, 9.05, 10.137], [1.465, 4.994, 9.025], [2.261, 1.652, 10.445], [10.677, 8.552, 7.725], [4.928, 0.181, 0.094], [5.365, 9.145, 8.737], [0.606, 1.921, 1.734], [8.733, 7.013, 3.66], [9.04, 1.712, 6.21], [5.569, 0.852, 4.63], [5.92, 6.191, 8.387], [2.319, 6.582, 0.146], [4.965, 9.618, 2.368], [0.114, 8.465, 3.141], [9.533, 1.801, 3.678], [10.48, 5.579, 0.435], [9.141, 10.515, 7.782], [0.9, 0.288, 8.737]], "Si": [[9.736, 1.944, 2.092], [9.36, 8.483, 3.861], [7.891, 10.38, 1.877], [5.164, 0.396, 1.686], [1.66, 8.931, 3.217], [2.195, 4.224, 7.794], [8.949, 2.641, 4.915], [4.256, 10.023, 9.577], [7.486, 6.303, 2.944], [1.325, 5.348, 10.604], [2.209, 1.248, 8.89], [8.186, 1.085, 7.421], [0.033, 10.182, 7.635], [5.817, 8.418, 1.664], [5.066, 5.514, 7.168], [5.654, 10.631, 5.97], [3.138, 7.89, 0.58], [6.245, 4.026, 4.774], [9.287, 3.265, 9.12], [9.545, 7.79, 6.814], [9.077, 4.782, 0.778], [4.427, 1.859, 3.999], [10.381, 4.731, 6.48], [1.134, 2.594, 0.387]], "Ta": [[6.18, 7.939, 7.496], [2.409, 10.507, 5.228]]}}, "run_times": ["a learned potential's quench at 7 K/ps in LAMMPS, 4 melts to a run, 4 runs (399 to 402 atoms): 3,241 to 3,907 s each on 4 vCPUs (AMD EPYC).", "a learned potential's quench of 6 small cells in LAMMPS (79 atoms): 209 s on 4 vCPUs (AMD EPYC).", "r²SCAN relaxation, 6 runs (79 to 80 atoms): 22 to 82 s each on 16 vCPUs (AMD EPYC, Intel Xeon).", "r²SCAN single point, 6 runs (79 to 80 atoms): 5 to 14 s each on 16 vCPUs (AMD EPYC, Intel Xeon).", "HSE06 single point, 6 runs (79 to 80 atoms): 13 to 33 s each on 16 vCPUs (AMD EPYC, Intel Xeon)."]}